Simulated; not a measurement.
{"formula": "La2Ni9Al16", "space_group": "Immm", "property": "Bader charges", "method": {"name": "r²SCAN, with Bader's analysis of the density", "program": "our DFT code", "known_error": "In our tests on over 100 crystals, our DFT code's and VASP's mean charges of an element differed by 0.01 e in the median, and by about 0.3 e at most, in perchlorates, where our DFT code's match a calculation with all the electrons."}, "notes": ["Sites are numbered by element in the order of the structure's list, and are given only where an element's atoms differ by 0.05 e or more.", "A Bader charge is not an oxidation state: in a salt it's usually smaller, and in an alloy it also counts how the atoms share the space.", "Our own script averages the atoms' charges, and gives any maximum of the density on a bond between two like atoms of a non-metal or metalloid to those atoms.", "Electrons between the atoms, as in an electride, count as an atom's unless the density has a maximum there."], "values": {"mean_charges_e": {"La": 1.4, "Ni": -2.83, "Al": 1.42}, "charges_of_unlike_sites_e": {"Ni1": -3.21, "Ni2": -2.03, "Ni3": -3.16, "Ni4": -2.97, "Al1": 1.25, "Al2": 1.46, "Al3": 1.55, "Al4": 1.52, "Al5": 1.25}, "mean_basin_volumes_Å3": {"La": 21.1, "Ni": 24.1, "Al": 8.9}}, "structure": {"cell": {"a": 4.037, "b": 11.256, "c": 17.674}, "sites": [["La", "4i", 0, 0, 0.2284], ["Ni", "2a", 0, 0, 0], ["Ni", "4h", 0, 0.2734, 0.5], ["Ni", "4j", 0.5, 0, 0.3795], ["Ni", "8l", 0, 0.3121, 0.3428], ["Al", "4g", 0, 0.3829, 0], ["Al", "4j", 0.5, 0, 0.0812], ["Al", "8l", 0, 0.1213, 0.3968], ["Al", "8l", 0, 0.1719, 0.0795], ["Al", "8l", 0, 0.303, 0.2045]], "relaxed_in": "r²SCAN", "starting_structure": "a guess, made by putting other elements into a known structure and scaling its cell"}, "ground_state": {"method": "r²SCAN", "program": "our DFT code", "energy_above_hull_meV_per_atom": 33, "magnetic_order": "none"}, "run_times": {"this_property": ["Our DFT code, r²SCAN single point with Bader charges (27 atoms, 216 k-points): 65 s on 16 vCPUs (Intel Xeon)."]}}